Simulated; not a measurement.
{"formula": "Fr2KLaF6", "space_group": "Fm-3m", "property": "Bader charges", "method": {"name": "r²SCAN, with Bader's analysis of the density", "program": "our DFT code", "known_error": "In our tests on over 100 crystals, our DFT code's and VASP's mean charges of an element differed by 0.01 e in the median, and by about 0.3 e at most, in perchlorates, where our DFT code's match a calculation with all the electrons."}, "notes": ["A Bader charge is not an oxidation state: in a salt it's usually smaller, and in an alloy it also counts how the atoms share the space.", "Our own script averages the atoms' charges, and gives any maximum of the density on a bond between two like atoms of a non-metal or metalloid to those atoms.", "The values leave out spin–orbit coupling.", "The remaining notes are on the crystal's structure and ground state.", "Nearly all the compounds of Fr from which the hull is built are copies of like elements' compounds, so a missing competing phase is likelier than usual.", "The gap of a halide in r²SCAN is typically 25 to 35% too narrow, by our tests."], "structure": {"cell": {"a": 9.76}, "sites": [["Fr", "8c", 0.25, 0.25, 0.25], ["K", "4a", 0, 0, 0], ["La", "4b", 0.5, 0.5, 0.5], ["F", "24e", 0.2627, 0, 0]], "relaxed_in": "r²SCAN", "starting_structure": "a guess, made by putting other elements into another crystal's structure, with its cell estimated from like compounds, by learned potentials and a fit to DFT's volumes"}, "values": {"mean_charges_e": {"Fr": 0.93, "K": 0.89, "La": 2.29, "F": -0.84}, "mean_basin_volumes_Å3": {"Fr": 42.4, "K": 18.4, "La": 18.4, "F": 18.5}}, "ground_state": {"method": "r²SCAN", "program": "our DFT code", "energy_above_hull_meV_per_atom": 15, "magnetic_order": "none"}, "run_times": {"this_property": ["Our DFT code, r²SCAN single point with Bader charges (10 atoms, 6×6×6 k-mesh): 17 s on 4 vCPUs (Intel Xeon)."]}}